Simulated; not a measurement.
{"material": "Fdd2 Ag₂O₃(010) on P-4m2 InGaAs₂(100) [zincblende (110)]", "family": "junctions of semiconductors and insulators", "design": {"substrate": "InGaAs2", "film": "Ag2O3", "fit": 1}, "method": "One abrupt interface between two stoichiometric slabs in vacuum, at 0 K, with the film strained to the substrate. Indices are on the axes of each space group's standard setting. Each crystal was relaxed beforehand in r²SCAN+rVV10 in VASP. The learned potential PET-MAD ranked its faces and endings, and with D3 chose the arrangement, and but for magnetic metals and some other magnets set the film's thinning and inner displacements and each slab's far face, which DFT holds as they are. r²SCAN+rVV10 in our DFT code (PAW, 480 eV, dipole correction) relaxed up to 6 Å on each side of the interface, and the same atoms of each slab alone, for up to three pairs of endings. The values are those of the pair with the highest work of separation less the cost of its two cuts, which is the potential's less what the bare slabs gain in DFT. Band edges are those of the unstrained bulk crystals in HSE06, plus any spin–orbit shift from r²SCAN in VASP, lined up by the atoms' potentials in each slab's middle, and followed to the interface along any field there.", "check_against_measurements": {"summary": "The valence offsets were compared with published measurements on 103 pairs, whatever face was measured, and the conduction offsets on 40, many of them derived from measured gaps. They were 0.91 and 0.93 eV off (root mean square). Half of the valence offsets were within 0.38 eV, but 19 missed by over 1 eV, and the worst by 3.9 eV. Sorted afterwards, those with a face that is said to be made neutral by a partly filled plane, or with a warning of a field, did no better than predicting no change, and those with a gap of over 6 eV were about 1.2 eV off. The work and the dipole are unchecked. About a fifth of the library was added after this comparison: most of its magnets, ordered alloys and semimetals, every crystal of over 24 atoms, and those with Pr, Nd or a noble gas.", "properties": {"valence offset": {"bar": "missed, with a mean error in a change of 0.92 eV, against a bar of 0.35 and 1.76 for predicting no change", "least_change_taken_as_resolved": "0.95 eV"}, "conduction offset": {"bar": "missed, with a mean error in a change of 0.70 eV, against a bar of 0.35 and 1.42 for predicting no change", "least_change_taken_as_resolved": "0.95 eV"}}}, "known_limit": "Our DFT code often warns that a k-mesh, which is shifted off Γ, lacks the crystal's symmetry. For 107 bulk crystals with that warning, the HSE06 gaps were within 0.1 eV of VASP's. Its effect on the slabs is untested.", "warnings": ["Under this face, InGaAs₂'s ordered cell has planes with unlike shares of In and Ga, where a random alloy's are alike. So its bare levels and the values belong to this ordering and ending, and needn't be the alloy's.", "InGaAs₂ is a small ordered cell, which stands for a crystal whose mixed atoms are usually disordered. Its gap and band edges may differ from a random one's by a few tenths of an eV.", "Nothing tests how far the two crystals would react in time, or whether this interface could be grown. Other faces, endings or oxygen contents can give very different values."], "caution": "Some of these results are doubtful; see the notes after them.", "substrate": {"formula": "InGaAs2", "space_group": "P-4m2", "lattice_lengths_A": [4.129, 4.129, 5.929], "face": "(100)", "cells_in_the_ending": 1, "outer_planes_before_relaxing": "GaAs, InAs at 2.1 Å", "on_the_relaxed_bare_face": "each element's outermost atom lies at a depth of 0.0 Å for As, 0.8 Å for Ga and 2.2 Å for In", "hse06_gap_eV": 0.56, "r2scan_rvv10_gap_without_spin_orbit_coupling_eV": 0.33, "spin_orbit_coupling_included": true, "bare_ionisation_energy_eV": 5.18, "bare_electron_affinity_eV": 4.62}, "film": {"formula": "Ag2O3", "space_group": "Fdd2", "lattice_lengths_A": [10.478, 12.9, 3.621], "face": "(010)", "cells_in_the_ending": 1, "outer_planes_before_relaxing": "O, Ag at 0.5 Å, O at 1.1 Å, Ag at 1.7 Å", "on_the_relaxed_bare_face": "each element's outermost atom lies at a depth of 0.0 Å for O and 0.5 Å for Ag", "note": "The lattice lengths are the unstrained crystal's, and the bare levels the strained film's.", "hse06_gap_eV": 1.7, "r2scan_rvv10_gap_without_spin_orbit_coupling_eV": 0.71, "spin_orbit_coupling_included": true, "bare_ionisation_energy_eV": 7.57, "bare_electron_affinity_eV": 5.87}, "fit": "4 cells of Ag₂O₃(010) on 3 of InGaAs₂(100), with [001] along [011], in 73.4 Å² and 212 atoms; the film is strained by −0.1% and −3.1% in the plane and +1.2% along its normal", "values": {"valence_offset_eV": -1.18, "conduction_offset_eV": -0.03, "work_of_separation_J_per_m2": 3.93, "shortest_distance_across_A": 1.68, "interface_dipole_eV": 1.21, "alignment": "between types I and II, as the two conduction edges are nearly level"}, "standard_errors": {}, "definitions": {"valence_offset_eV": "The film's valence edge less the substrate's.", "conduction_offset_eV": "The film's conduction edge less the substrate's.", "work_of_separation_J_per_m2": "The energy to part the interface into two relaxed slabs, with the film still strained.", "shortest_distance_across_A": "The shortest distance between an atom of the substrate and one of the film.", "interface_dipole_eV": "How far joining raises the film's levels against the substrate's, from where a common vacuum level puts them."}, "search": ["the learned potential PET-MAD, with D3's dispersion, relaxed 32 placings of 2 pairs of endings, and has a work of separation of 4.22 J/m² for this one", "InGaAs₂ ends, before relaxing and in one cell of its face, in GaAs, InAs at 2.1 Å", "Ag₂O₃ ends, before relaxing and in one cell of its face, in O, Ag at 0.5 Å, O at 1.1 Å, Ag at 1.7 Å", "InGaAs₂'s indices are on its ordered cell's axes, and its (100) is the (110) face of its parent zincblende"], "other_endings": ["in the same DFT with InGaAs₂ ending in InAs, GaAs at 2.1 Å, which ranks 0.68 J/m² behind: valence offset −1.47 eV, conduction offset −0.33 eV, dipole +1.16 eV and work of separation 3.25 J/m², with a bare ionisation energy of 4.94 eV for InGaAs₂ and O–As nearest across (its joined cell's furthest atom, of O, moved 2.05 Å; less sure, for a field in a slab, next to no gap in the joined cell, states deep in a bare slab's gap, a rearranged joined cell and the start of a reaction or of mixing)"], "bonding": "shortest distance across 1.68 Å (O–As, the film's atom first); contacts within 1.17 times their covalent radii and 0.7 Å of both atoms' shortest: O–As 6.8 per nm² at 1.68–1.81 Å, O–Ga 8.2 per nm² at 1.81–1.85 Å", "structure": {"cell_A": [[4.129, 5.929, 0.0], [-8.257, 5.929, 0.0], [0.0, 0.0, 60.48]], "symbols": "In As Ga As In As Ga As In As Ga As In As Ga As In As Ga As In As Ga As In As Ga As In As Ga As In As Ga As In As Ga As In As Ga As In As Ga As In As Ga As In As Ga As In As Ga As In As Ga As In As Ga As In As Ga As O Ag O Ag O O Ag O Ag O O Ag O Ag O O Ag O Ag O O Ag O Ag O O Ag O Ag O O Ag O Ag O O Ag O Ag O O Ag O Ag O O Ag O Ag O O Ag O Ag O O Ag O Ag O O Ag O Ag O O Ag O Ag O O Ag O Ag O O Ag O Ag O O Ag O Ag O O Ag O Ag O O Ag O Ag O O Ag O Ag O O Ag O Ag O O Ag O Ag O O Ag O Ag O O Ag O Ag O O Ag O Ag O O Ag O Ag O O Ag O Ag O O Ag O Ag O", "substrate_atoms": 72, "positions_from_the_learned_potential_A": [[-4.13, 5.51, 7.73], [-2.07, 10.03, 7.09], [-2.06, 8.91, 9.29], [-4.13, 7.53, 9.34], [-4.13, 5.92, 11.43], [-2.06, 10.24, 11.4], [-2.06, 8.89, 13.48], [-4.13, 7.53, 13.48], [-4.13, 5.93, 15.54], [-2.06, 10.26, 15.54], [-2.06, 8.89, 17.61], [-4.13, 7.53, 17.61], [-4.13, 5.93, 19.67], [-2.06, 10.26, 19.67], [-2.06, 8.89, 21.73], [-4.13, 7.53, 21.73], [-4.13, 5.93, 23.8], [-2.06, 10.26, 23.8], [-2.12, 8.97, 25.97], [-4.07, 7.46, 26.0], [-4.07, 5.9, 28.26], [-2.15, 10.42, 28.12], [-1.34, 9.69, 30.42], [-4.02, 7.66, 30.43], [-4.13, 11.44, 7.73], [2.06, 4.1, 7.09], [2.07, 2.98, 9.29], [0.0, 1.6, 9.34], [-4.13, 11.85, 11.43], [2.06, 4.31, 11.4], [2.06, 2.96, 13.48], [0.0, 1.6, 13.48], [0.0, 0.0, 15.54], [2.06, 4.33, 15.54], [2.06, 2.96, 17.61], [0.0, 1.6, 17.61], [0.0, 0.0, 19.67], [2.06, 4.33, 19.67], [2.06, 2.96, 21.73], [0.0, 1.6, 21.73], [0.0, 0.0, 23.8], [2.06, 4.33, 23.8], [-6.09, 8.83, 25.81], [0.03, 1.62, 25.83], [4.01, 6.0, 27.92], [2.1, 4.27, 27.83], [2.08, 3.13, 29.98], [0.11, 1.67, 30.08], [-0.01, 5.51, 7.73], [-2.07, 4.1, 7.09], [-2.06, 2.98, 9.29], [0.0, 7.53, 9.34], [0.0, 5.92, 11.43], [-2.06, 4.31, 11.4], [-2.06, 2.96, 13.48], [0.0, 7.53, 13.48], [-0.0, 5.93, 15.54], [-2.06, 4.33, 15.54], [-2.06, 2.96, 17.61], [0.0, 7.53, 17.61], [-0.0, 5.93, 19.67], [-2.06, 4.33, 19.67], [-2.06, 2.96, 21.73], [0.0, 7.53, 21.73], [-0.0, 5.93, 23.8], [-2.06, 4.33, 23.8], [-2.07, 2.86, 25.7], [-0.06, 7.56, 25.84], [-0.02, 5.7, 27.65], [-2.11, 4.27, 27.62], [-2.55, 3.2, 29.72], [0.17, 7.08, 29.84], [0.01, 0.45, 53.39], [-0.2, 2.36, 52.94], [-5.57, 5.79, 52.65], [-7.39, 5.58, 51.8], [1.07, 2.23, 51.18], [-2.51, 10.45, 50.18], [0.46, 3.4, 49.69], [0.23, 0.71, 49.04], [-5.61, 7.77, 48.46], [-0.17, 4.33, 47.99], [1.39, 2.11, 46.87], [1.11, 4.07, 46.42], [-2.32, 10.35, 45.81], [-6.23, 7.12, 45.19], [0.08, 0.81, 44.72], [-5.6, 5.99, 43.62], [-0.56, 1.93, 43.15], [1.29, 2.2, 42.54], [-6.64, 6.3, 41.92], [-1.2, 2.85, 41.46], [0.35, 0.63, 40.34], [0.07, 2.59, 39.89], [-5.42, 5.91, 39.28], [-7.27, 5.63, 38.66], [1.11, 2.29, 38.19], [-2.5, 10.44, 37.09], [0.47, 3.39, 36.62], [0.25, 0.7, 35.94], [-5.58, 7.77, 35.38], [-0.12, 4.26, 34.89], [-6.43, 8.08, 33.6], [1.78, 4.47, 33.7], [-1.93, 9.99, 32.13], [-6.27, 6.16, 32.76], [0.3, 0.56, 31.32], [-3.09, 4.89, 53.39], [-3.29, 6.81, 52.94], [-0.41, 4.3, 52.65], [-2.23, 4.1, 51.8], [-2.02, 6.67, 51.18], [-1.48, 3.04, 50.18], [-2.64, 7.85, 49.69], [-2.87, 5.16, 49.04], [-0.45, 6.29, 48.46], [-3.26, 8.78, 47.99], [-1.71, 6.56, 46.87], [-1.99, 8.52, 46.42], [-1.29, 2.94, 45.81], [-1.07, 5.63, 45.19], [-3.02, 5.25, 44.72], [-0.44, 4.51, 43.62], [-3.65, 6.38, 43.15], [-1.8, 6.65, 42.54], [-1.48, 4.81, 41.92], [-4.29, 7.3, 41.46], [-2.74, 5.07, 40.34], [-3.02, 7.04, 39.89], [-0.26, 4.42, 39.28], [-2.1, 4.15, 38.66], [-1.98, 6.73, 38.19], [-1.47, 3.03, 37.09], [-2.63, 7.86, 36.6], [-2.85, 5.2, 35.81], [-0.44, 6.17, 35.36], [-3.12, 8.78, 34.8], [-1.24, 6.32, 33.51], [-1.21, 9.05, 33.93], [-1.08, 2.85, 30.78], [-1.0, 4.34, 32.5], [-3.78, 4.46, 30.2], [2.07, 3.41, 53.39], [1.87, 5.32, 52.94], [-3.51, 8.75, 52.65], [-5.32, 8.55, 51.8], [3.14, 5.19, 51.18], [-4.57, 7.49, 50.18], [2.52, 6.36, 49.69], [2.3, 3.67, 49.04], [-3.55, 10.73, 48.46], [1.9, 7.3, 47.99], [3.45, 5.07, 46.87], [-0.96, 1.11, 46.42], [-4.39, 7.39, 45.81], [-4.17, 10.08, 45.19], [2.14, 3.77, 44.72], [-3.53, 8.96, 43.62], [1.51, 4.89, 43.15], [3.36, 5.17, 42.54], [-4.57, 9.26, 41.92], [0.87, 5.81, 41.46], [2.42, 3.59, 40.34], [2.14, 5.55, 39.89], [-3.36, 8.87, 39.28], [-5.2, 8.6, 38.66], [3.18, 5.25, 38.19], [-4.57, 7.48, 37.09], [2.53, 6.37, 36.61], [2.32, 3.7, 35.94], [-3.53, 10.7, 35.36], [1.95, 7.3, 34.91], [-4.38, 11.05, 33.6], [-0.35, 1.7, 33.65], [-4.24, 6.75, 31.85], [-4.01, 9.75, 31.91], [2.26, 4.04, 31.49], [-1.03, 7.86, 53.39], [-1.23, 9.77, 52.94], [1.65, 7.27, 52.65], [-0.16, 7.07, 51.8], [-4.09, 3.71, 51.18], [0.59, 6.0, 50.18], [-4.7, 4.88, 49.69], [-0.8, 8.12, 49.04], [-2.52, 3.32, 48.46], [-5.33, 5.81, 47.99], [-3.78, 3.59, 46.87], [-4.06, 5.55, 46.42], [0.77, 5.91, 45.81], [-3.14, 2.67, 45.19], [-0.95, 8.22, 44.72], [1.63, 7.48, 43.62], [-1.59, 9.34, 43.15], [-3.87, 3.68, 42.54], [0.59, 7.78, 41.92], [-2.23, 10.26, 41.46], [-0.68, 8.04, 40.34], [-5.09, 4.07, 39.89], [1.8, 7.39, 39.28], [-0.04, 7.12, 38.66], [-4.05, 3.77, 38.19], [0.6, 5.99, 37.09], [-4.69, 4.93, 36.6], [-0.79, 8.11, 35.78], [-2.5, 3.29, 35.36], [-5.21, 5.85, 34.79], [-3.34, 3.43, 33.53], [-3.28, 6.14, 33.82], [0.48, 6.02, 31.12], [1.05, 7.06, 32.89], [-1.37, 7.85, 30.24]], "relaxed_positions_A": [[-4.13, 5.51, 7.73], [-2.07, 10.03, 7.09], [-2.06, 8.91, 9.29], [-4.13, 7.53, 9.34], [-4.13, 5.92, 11.43], [-2.06, 10.24, 11.4], [-2.06, 8.89, 13.48], [-4.13, 7.53, 13.48], [-4.13, 5.93, 15.54], [-2.06, 10.26, 15.54], [-2.06, 8.89, 17.61], [-4.13, 7.53, 17.61], [-4.13, 5.93, 19.67], [-2.06, 10.26, 19.67], [-2.06, 8.89, 21.73], [-4.13, 7.53, 21.73], [-4.13, 5.93, 23.8], [-2.06, 10.26, 23.8], [-2.11, 8.98, 25.97], [-4.07, 7.47, 26.01], [-4.08, 5.89, 28.26], [-2.17, 10.43, 28.11], [-1.35, 9.62, 30.36], [-4.13, 7.64, 30.51], [-4.13, 11.44, 7.73], [2.06, 4.1, 7.09], [2.07, 2.98, 9.29], [0.0, 1.6, 9.34], [-4.13, 11.85, 11.43], [2.06, 4.31, 11.4], [2.06, 2.96, 13.48], [0.0, 1.6, 13.48], [0.0, 0.0, 15.54], [2.06, 4.33, 15.54], [2.06, 2.96, 17.61], [0.0, 1.6, 17.61], [0.0, 0.0, 19.67], [2.06, 4.33, 19.67], [2.06, 2.96, 21.73], [0.0, 1.6, 21.73], [0.0, 0.0, 23.8], [2.06, 4.33, 23.8], [-6.09, 8.84, 25.82], [0.03, 1.61, 25.83], [3.98, 6.05, 27.95], [2.13, 4.24, 27.87], [2.04, 3.13, 30.07], [0.05, 1.73, 30.11], [-0.01, 5.51, 7.73], [-2.07, 4.1, 7.09], [-2.06, 2.98, 9.29], [0.0, 7.53, 9.34], [0.0, 5.92, 11.43], [-2.06, 4.31, 11.4], [-2.06, 2.96, 13.48], [0.0, 7.53, 13.48], [0.0, 5.93, 15.54], [-2.06, 4.33, 15.54], [-2.06, 2.96, 17.61], [0.0, 7.53, 17.61], [0.0, 5.93, 19.67], [-2.06, 4.33, 19.67], [-2.06, 2.96, 21.73], [0.0, 7.53, 21.73], [0.0, 5.93, 23.8], [-2.06, 4.33, 23.8], [-2.08, 2.85, 25.69], [-0.06, 7.54, 25.85], [-0.0, 5.66, 27.65], [-2.12, 4.27, 27.6], [-2.59, 3.17, 29.68], [0.19, 7.01, 29.83], [0.03, 0.47, 53.4], [-0.17, 2.39, 52.96], [-5.55, 5.81, 52.66], [-7.36, 5.61, 51.81], [1.1, 2.25, 51.2], [-2.48, 10.48, 50.19], [0.48, 3.42, 49.7], [0.26, 0.73, 49.06], [-5.59, 7.79, 48.47], [-0.14, 4.36, 48.01], [1.41, 2.14, 46.88], [1.13, 4.1, 46.43], [-2.3, 10.38, 45.82], [-6.21, 7.14, 45.2], [0.1, 0.83, 44.73], [-5.57, 6.02, 43.63], [-0.53, 1.96, 43.16], [1.32, 2.23, 42.55], [-6.61, 6.32, 41.93], [-1.17, 2.88, 41.48], [0.38, 0.65, 40.36], [0.1, 2.62, 39.9], [-5.4, 5.93, 39.29], [-7.24, 5.66, 38.67], [1.14, 2.31, 38.2], [-2.48, 10.47, 37.1], [0.5, 3.41, 36.63], [0.27, 0.69, 35.94], [-5.57, 7.79, 35.39], [-0.07, 4.3, 34.92], [-6.47, 8.06, 33.63], [1.43, 4.29, 33.42], [-1.92, 9.9, 32.09], [-6.28, 6.11, 32.73], [0.17, 0.58, 31.32], [-3.07, 4.92, 53.4], [-3.27, 6.83, 52.96], [-0.39, 4.33, 52.66], [-2.2, 4.13, 51.81], [-2.0, 6.7, 51.2], [-1.45, 3.06, 50.19], [-2.62, 7.87, 49.7], [-2.84, 5.18, 49.06], [-0.43, 6.31, 48.47], [-3.24, 8.8, 48.01], [-1.69, 6.58, 46.88], [-1.97, 8.54, 46.43], [-1.27, 2.97, 45.82], [-1.05, 5.66, 45.2], [-2.99, 5.28, 44.73], [-0.41, 4.54, 43.63], [-3.63, 6.4, 43.16], [-1.78, 6.67, 42.55], [-1.45, 4.84, 41.93], [-4.27, 7.32, 41.48], [-2.72, 5.1, 40.36], [-3.0, 7.06, 39.9], [-0.24, 4.45, 39.29], [-2.08, 4.18, 38.67], [-1.96, 6.76, 38.2], [-1.44, 3.05, 37.1], [-2.61, 7.88, 36.61], [-2.84, 5.2, 35.81], [-0.41, 6.21, 35.38], [-3.08, 8.79, 34.81], [-1.24, 6.36, 33.54], [-1.15, 9.03, 33.91], [-1.14, 2.91, 30.79], [-1.3, 4.42, 32.46], [-3.8, 4.45, 30.21], [2.1, 3.44, 53.4], [1.89, 5.35, 52.96], [-3.48, 8.78, 52.66], [-5.3, 8.57, 51.81], [3.16, 5.22, 51.2], [-4.55, 7.51, 50.19], [2.55, 6.39, 49.7], [2.32, 3.7, 49.06], [-3.53, 10.76, 48.47], [1.92, 7.32, 48.01], [3.47, 5.1, 46.88], [-0.93, 1.13, 46.43], [-4.36, 7.41, 45.82], [-4.14, 10.11, 45.2], [2.17, 3.8, 44.73], [-3.51, 8.98, 43.63], [1.53, 4.92, 43.16], [3.38, 5.19, 42.55], [-4.55, 9.29, 41.93], [0.89, 5.84, 41.48], [2.44, 3.62, 40.36], [2.16, 5.58, 39.9], [-3.33, 8.9, 39.29], [-5.18, 8.63, 38.67], [3.2, 5.28, 38.2], [-4.54, 7.5, 37.1], [2.56, 6.36, 36.6], [2.34, 3.72, 35.95], [-3.46, 10.7, 35.37], [1.97, 7.31, 34.9], [-4.1, 11.13, 33.54], [-0.38, 1.65, 33.58], [-4.39, 6.73, 31.96], [-3.96, 9.73, 31.96], [2.36, 4.08, 31.57], [-1.0, 7.88, 53.4], [-1.21, 9.8, 52.96], [1.68, 7.29, 52.66], [-0.14, 7.09, 51.81], [-4.06, 3.73, 51.2], [0.61, 6.03, 50.19], [-4.68, 4.91, 49.7], [-0.78, 8.15, 49.06], [-2.49, 3.35, 48.47], [-5.3, 5.84, 48.01], [-3.75, 3.62, 46.88], [-4.03, 5.58, 46.43], [0.8, 5.93, 45.82], [-3.11, 2.7, 45.2], [-0.93, 8.24, 44.73], [1.65, 7.5, 43.63], [-1.56, 9.37, 43.16], [-3.84, 3.71, 42.55], [0.61, 7.8, 41.93], [-2.21, 10.29, 41.48], [-0.65, 8.07, 40.36], [-5.06, 4.1, 39.9], [1.83, 7.41, 39.29], [-0.02, 7.14, 38.67], [-4.02, 3.8, 38.2], [0.62, 6.02, 37.1], [-4.67, 4.93, 36.62], [-0.76, 8.13, 35.82], [-2.45, 3.3, 35.35], [-5.18, 5.87, 34.85], [-3.25, 3.4, 33.5], [-3.28, 6.19, 33.87], [0.46, 5.95, 31.13], [1.08, 6.97, 32.9], [-1.35, 7.79, 30.16]], "largest_force_eV_per_A": 0.045}, "notes_on_the_results": {"warnings": ["The slab of Ag₂O₃ carries a field, by which its levels are put 0.26 eV lower at the interface than in its middle. The values are less sure for that.", "Alone, the slab of Ag₂O₃ has states deep in its gap, as a face that isn't fully reconstructed does. Its bare levels, the dipole and the work may therefore be far from a real surface's, and so may the line-up where the crystals hardly bond.", "The joined cell has next to no gap in r²SCAN, so the offsets depend on how the states there are filled.", "The joined cell has rearranged, moving an atom of O in Ag₂O₃ by 2.0 Å, and another search could end elsewhere.", "The crystals have begun to react or mix, and the values include that. These atoms have lost at least half of their shortest bonds to their own crystal, and are bonded to the other: 3 O of Ag₂O₃ (from Ag to As) and 1 O of Ag₂O₃ (from Ag to Ga)."]}, "run_times": ["structure search with the learned potential PET-MAD and D3 (212 atoms): 740 s on 16 vCPUs (AMD EPYC).", "r²SCAN+rVV10 potentials and edges of a bulk crystal in our DFT code, 2 runs (4 to 10 atoms): 6 to 10 s each on 16 vCPUs (AMD EPYC, Intel Xeon).", "HSE06 band edges of a bulk crystal in our DFT code, 2 runs (4 to 10 atoms): 7 to 29 s each on 16 vCPUs (AMD EPYC, Intel Xeon).", "r²SCAN+rVV10 relaxation of a slab in our DFT code, 5 runs (72 to 212 atoms): 65 to 867 s each on 16 vCPUs (AMD EPYC, Intel Xeon).", "r²SCAN+rVV10 single point of a slab in our DFT code, 5 runs (72 to 212 atoms): 47 to 485 s each on 16 vCPUs (AMD EPYC, Intel Xeon)."]}